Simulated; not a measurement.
{"formula": "MgH2P2O7", "space_group": "C2/c", "property": "effective masses", "method": {"name": "r²SCAN without spin–orbit coupling or phonons, as the bare bands' conductivity masses, averaged over each edge's carriers at 300 K", "program": "The DFT code and BoltzTraP2 26.3.1", "known_error": "We have no test on bands as narrow as its holes', whose masses depend strongly on the functional, and whose real carriers often hop as small polarons, while in our tests the electrons' masses of 12 semiconductors were 8% off HSE06's."}, "notes": ["A carrier's mass is the harmonic mean over directions.", "The distance to the next band is the least at one k-point, among the states within 0.1 eV of the edge.", "Values are capped at 50 mₑ. A heavier mass is only rough, and the interpolation's noise can make it far too light.", "Coordinates of k are in the reciprocal axes of the conventional cell.", "The remaining notes are on the crystal's structure and ground state.", "The gap in r²SCAN is typically 20 to 30% too narrow, by our tests."], "structure": {"cell": {"a": 6.915, "b": 7.722, "c": 9.248, "beta": 101.45}, "sites": [["Mg", "4a", 0, 0, 0], ["H", "8f", 0.1932, 0.2939, 0.1335], ["P", "8f", 0.1739, 0.3742, 0.6879], ["O", "4e", 0, 0.5308, 0.25], ["O", "8f", 0.0999, 0.2138, 0.6081], ["O", "8f", 0.1702, 0.1719, 0.1661], ["O", "8f", 0.2395, 0.0124, 0.894]], "relaxed_in": "r²SCAN", "starting_structure": "a guess, made by putting other elements into another crystal's structure, and relaxing or resizing it with learned potentials"}, "values": {"electron_mass_mₑ": 0.5, "electron_masses_by_direction_mₑ": {"along b": 0.49, "at 22° from the normal to the bc plane": 0.5, "at 11° from [10−1]": 0.52}, "electron_density_of_states_mass_mₑ": 0.5, "effective_density_of_conduction_states_at_300_K_per_cm3": 8.7e+18, "conduction_bottom_at": "Γ", "distance_to_the_next_conduction_band_eV": 1.78, "hole_mass_mₑ": 6.2, "hole_masses_by_direction_mₑ": {"along a": 3.9, "along b": 4.4, "normal to the ab plane": "over 50"}, "hole_density_of_states_mass_mₑ": 16, "effective_density_of_valence_states_at_300_K_per_cm3": 1.6e+21, "valence_top_at": "zone-boundary point k = (0.5, 0.5, −0.5)", "distance_to_the_next_valence_band_eV": 0.0}, "ground_state": {"method": "r²SCAN", "program": "dft", "energy_above_hull_meV_per_atom": 0, "magnetic_order": "none"}, "notes_on_the_results": {"notes": ["Holes, whose edge lies at the zone-boundary point k = (0.5, 0.5, −0.5): 3.93 mₑ along a, 4.43 along b and 150 normal to the ab plane, with a harmonic mean of 6.16. Their density-of-states mass, with all bands and valleys, is 16.0 mₑ. At the edge's own wavevector, the next band lies 0.03 eV lower. Among the states within 0.1 eV of the edge, that vertical distance falls to zero."]}, "run_times": {"this_property": ["r²SCAN single point with band energies, 5 runs (24 atoms, 45 k-points): from 9 s (bands at 73 k-points) to 38 s (bands at 320 k-points) on 16 vCPUs (Intel Xeon), summing to 97 s.", "BoltzTraP2, band interpolation and Boltzmann transport (24 atoms, 7 bands, 488 irreducible k-points): 7 s on 4 vCPUs (AMD EPYC).", "Together these used 26 vCPU-minutes."]}}